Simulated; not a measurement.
{"formula": "Cm2Sn2O7", "space_group": "Fd-3m", "property": "Bader charges", "method": {"name": "r²SCAN, with Bader's analysis of the density", "program": "our DFT code", "known_error": "In our tests on over 100 crystals, our DFT code's and VASP's mean charges of an element differed by 0.01 e in the median, and by about 0.3 e at most, in perchlorates, where our DFT code's match a calculation with all the electrons."}, "notes": ["A Bader charge is not an oxidation state: in a salt it's usually smaller, and in an alloy it also counts how the atoms share the space.", "Our own script averages the atoms' charges, and gives any maximum of the density on a bond between two like atoms of a non-metal or metalloid to those atoms.", "The values leave out spin–orbit coupling.", "The remaining notes are on the crystal's structure and ground state.", "Nearly all the compounds of Cm from which the hull is built are copies of like elements' compounds, so a missing competing phase is likelier than usual.", "The gap in r²SCAN is typically 20 to 30% too narrow, by our tests.", "With spin–orbit coupling a gap in r²SCAN is usually too narrow, so it needn't be nearer the real one than the gap without.", "r²SCAN can choose the wrong magnetic order, or give one to a crystal that really has none."], "structure": {"origin_choice": 2, "cell": {"a": 10.583}, "sites": [["Cm", "16c", 0, 0, 0], ["Sn", "16d", 0.5, 0.5, 0.5], ["O", "8a", 0.125, 0.125, 0.125], ["O", "48f", 0.4169, 0.125, 0.125]], "relaxed_in": "r²SCAN", "starting_structure": "a guess, made by putting other elements into another crystal's structure, with its cell estimated from like compounds, by learned potentials and a fit to DFT's volumes"}, "values": {"mean_charges_e": {"Cm": 2.16, "Sn": 2.57, "O": -1.35}, "mean_basin_volumes_Å3": {"Cm": 17.0, "Sn": 10.1, "O": 13.4}}, "ground_state": {"method": "r²SCAN", "program": "our DFT code", "energy_above_hull_meV_per_atom": 0, "magnetic_order": "antiferromagnetic"}, "run_times": {"this_property": ["Our DFT code, r²SCAN single point with Bader charges (22 atoms, 5×5×5 k-mesh, spin-polarised): 40 s on 16 vCPUs (AMD EPYC)."]}}